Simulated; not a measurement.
{"material": "P-43m Cu₃TaSe₄(110) on Pn-3m SiC₂N₄(110)", "family": "junctions of semiconductors and insulators", "design": {"substrate": "SiC2N4", "film": "Cu3TaSe4", "fit": 1}, "method": "One abrupt interface between two stoichiometric slabs in vacuum, at 0 K, with the film strained to the substrate. Indices are on the axes of each space group's standard setting. Each crystal was relaxed beforehand in r²SCAN+rVV10 in VASP. The learned potential PET-MAD ranked its faces and endings, and with D3 chose the arrangement, and but for magnetic metals and some other magnets set the film's thinning and inner displacements and each slab's far face, which DFT holds as they are. r²SCAN+rVV10 in our DFT code (PAW, 480 eV, dipole correction) relaxed up to 6 Å on each side of the interface, and the same atoms of each slab alone, for up to three pairs of endings. The values are those of the pair with the highest work of separation less the cost of its two cuts, which is the potential's less what the bare slabs gain in DFT. That pair's bare substrate is then looked up in a table, made once beforehand, of the slabs that this library's calculations relaxed for the same cut of that face. The lowest in the same cell and on the same k-mesh is taken, unless one on another mesh, or in a smaller cell that tiles this one, is clearly lower. Any with more paired anions is passed over. Here that gives none that is over 0.05 J/m² lower than the search's own. The bare film is the search's own, and may not be its lowest. The film is then joined to the relaxed bare substrate again, as it is wherever under 0.5 J/m² of work is left. On that build the new cell ends 0.54 J/m² below the first, so it's reported, and its positions from the learned potential are that placing's. The single points of both bare slabs are then that build's too, as are the bulk runs that line the slabs up. HSE06's edges are from an earlier build, and keep the places that they have there against the middle of r²SCAN+rVV10's gap. Band edges are those of the unstrained bulk crystals in HSE06, plus any spin–orbit shift, lined up by the atoms' potentials in each slab's middle, and followed to the interface along any field there. The spin–orbit shifts of Cu₃TaSe₄ are from r²SCAN in VASP.", "check_against_measurements": {"summary": "The valence offsets were compared with published measurements on 103 pairs, whatever face was measured, and the conduction offsets on 40, many of them derived from measured gaps. They were 0.91 and 0.93 eV off (root mean square). Half of the valence offsets were within 0.38 eV, but 19 missed by over 1 eV, and the worst by 3.9 eV. Sorted afterwards, those with a face that is said to be made neutral by a partly filled plane, or with a warning of a field, did no better than predicting no change, and those with a gap of over 6 eV were about 1.2 eV off. The work and the dipole are unchecked. About a fifth of the library was added after this comparison: most of its magnets, ordered alloys and semimetals, every crystal of over 24 atoms, and those with Pr, Nd or a noble gas.", "properties": {"valence offset": {"bar": "missed, with a mean error in a change of 0.92 eV, against a bar of 0.35 and 1.76 for predicting no change", "least_change_taken_as_resolved": "0.95 eV"}, "conduction offset": {"bar": "missed, with a mean error in a change of 0.70 eV, against a bar of 0.35 and 1.42 for predicting no change", "least_change_taken_as_resolved": "0.95 eV"}}}, "warnings": ["Nothing tests how far the two crystals would react in time, or whether this interface could be grown. Other faces, endings or oxygen contents can give very different values."], "caution": "Some of these results are doubtful; see the notes after them.", "substrate": {"formula": "SiC2N4", "space_group": "Pn-3m", "lattice_lengths_A": [6.639, 6.639, 6.639], "face": "(110)", "cells_in_the_ending": 1, "outer_planes_before_relaxing": "N, C at 1.0 Å, N at 2.0 Å (the cut goes through a plane of N₂, and leaves it partly filled, with N)", "on_the_relaxed_bare_face": "each element's outermost atom lies at a depth of 0.0 Å for N, 0.1 Å for C and 1.2 Å for Si", "hse06_gap_eV": 5.56, "r2scan_rvv10_gap_without_spin_orbit_coupling_eV": 4.79, "spin_orbit_coupling_included": false, "bare_ionisation_energy_eV": 7.35, "bare_electron_affinity_eV": 1.79}, "film": {"formula": "Cu3TaSe4", "space_group": "P-43m", "lattice_lengths_A": [5.619, 5.619, 5.619], "face": "(110)", "cells_in_the_ending": 1, "outer_planes_before_relaxing": "CuSe, CuTaSe₂ at 2.0 Å (the cut goes through a plane of Cu₂Se₂, and leaves it partly filled, with CuSe)", "on_the_relaxed_bare_face": "each element's outermost atom lies at a depth of 0.0 Å for Se, 0.5 Å for Cu and 2.0 Å for Ta", "note": "The lattice lengths are the unstrained crystal's, and the bare levels the strained film's.", "hse06_gap_eV": 2.39, "r2scan_rvv10_gap_without_spin_orbit_coupling_eV": 1.74, "spin_orbit_coupling_included": true, "bare_ionisation_energy_eV": null, "bare_electron_affinity_eV": null}, "fit": "3 cells of Cu₃TaSe₄(110) on 2 of SiC₂N₄(110), with [1-11] along [1-10], in 124.7 Å² and 232 atoms; the film is strained by −3.5% and −3.5% in the plane and +2.9% along its normal", "values": {"valence_offset_eV": null, "conduction_offset_eV": null, "work_of_separation_J_per_m2": null, "shortest_distance_across_A": 1.93, "interface_dipole_eV": null, "alignment": null}, "standard_errors": {}, "definitions": {"valence_offset_eV": "The film's valence edge less the substrate's.", "conduction_offset_eV": "The film's conduction edge less the substrate's.", "work_of_separation_J_per_m2": "The energy to part the interface into two relaxed slabs, with the film still strained.", "shortest_distance_across_A": "The shortest distance between an atom of the substrate and one of the film.", "interface_dipole_eV": "How far joining raises the film's levels against the substrate's, from where a common vacuum level puts them."}, "search": ["SiC₂N₄ ends, before relaxing and in one cell of its face, in N, C at 1.0 Å, N at 2.0 Å (the cut goes through a plane of N₂, and leaves it partly filled, with N)", "Cu₃TaSe₄ ends, before relaxing and in one cell of its face, in CuSe, CuTaSe₂ at 2.0 Å (the cut goes through a plane of Cu₂Se₂, and leaves it partly filled, with CuSe)"], "other_endings": [], "bonding": "shortest distance across 1.93 Å (Cu–N, the film's atom first); contacts within 1.17 times their covalent radii and 0.7 Å of both atoms' shortest: Cu–N 2.4 per nm² at 1.93–2.10 Å", "structure": {"cell_A": [[0.0, 9.39, 0.0], [-13.279, 0.0, 0.0], [0.0, 0.0, 53.76]], "symbols": "N C N Si Si C C N N N N N N C C N N Si Si C C N N N N N N C C N N Si Si C C N N N N N N C C N N Si Si C C N N N N N C N N C N Si Si C C N N N N N N C C N N Si Si C C N N N N N N C C N N Si Si C C N N N N N N C C N N Si Si C C N N N N N C N Se Cu Cu Ta Se Se Se Cu Cu Se Cu Ta Se Se Se Cu Cu Se Cu Ta Se Se Se Cu Cu Se Cu Ta Se Se Se Cu Cu Se Cu Ta Se Se Cu Se Se Cu Cu Ta Se Se Se Cu Cu Se Cu Ta Se Se Se Cu Cu Se Cu Ta Se Se Se Cu Cu Se Cu Ta Se Se Se Cu Cu Se Cu Ta Se Se Cu Se Se Cu Cu Ta Se Se Se Cu Cu Se Cu Ta Se Se Se Cu Cu Se Cu Ta Se Se Se Cu Cu Se Cu Ta Se Se Se Cu Cu Se Cu Ta Se Se Cu Se", "substrate_atoms": 112, "positions_from_the_learned_potential_A": [[-4.81, 4.97, 7.02], [-5.18, 5.06, 8.13], [-5.51, 5.14, 9.36], [-6.69, 5.15, 10.46], [-2.95, 0.44, 10.99], [-1.91, 7.36, 10.59], [-1.57, 2.67, 10.35], [-2.76, 8.24, 10.84], [-1.18, 6.46, 10.38], [-1.98, 1.5, 10.24], [-1.09, 3.74, 10.42], [-4.21, 1.0, 11.89], [-6.12, 5.23, 12.05], [-4.94, 0.45, 12.71], [-5.18, 4.98, 12.78], [-5.67, 0.0, 13.52], [-4.29, 4.69, 13.52], [-6.64, 0.0, 14.89], [-3.32, 4.69, 14.89], [-1.66, 2.35, 14.89], [-1.66, 7.04, 14.89], [-2.35, 3.33, 14.89], [-0.97, 1.37, 14.89], [-2.35, 6.06, 14.89], [-0.97, 8.02, 14.89], [-4.29, 4.69, 16.25], [-5.67, 0.0, 16.25], [-4.98, 4.69, 17.24], [-4.98, 0.0, 17.24], [-5.67, 4.69, 18.22], [-4.29, 0.0, 18.22], [-6.64, 4.69, 19.58], [-3.32, 0.0, 19.58], [-1.66, 7.04, 19.58], [-1.66, 2.35, 19.58], [-2.35, 8.02, 19.58], [-0.97, 6.06, 19.58], [-2.35, 1.37, 19.58], [-0.97, 3.33, 19.58], [-4.31, 9.36, 20.95], [-5.65, 4.72, 20.95], [-5.24, 0.51, 21.49], [-4.7, 4.36, 21.58], [-6.2, 1.02, 22.02], [-3.73, 3.99, 22.21], [-6.9, 1.51, 23.48], [-2.98, 4.06, 23.73], [-1.2, 2.04, 23.85], [-2.25, 6.73, 23.81], [-1.53, 3.19, 23.66], [-0.79, 0.93, 24.1], [-2.68, 5.66, 24.16], [-1.88, 7.84, 23.5], [-5.71, 1.67, 24.7], [-4.86, 2.53, 24.78], [-4.02, 3.39, 24.91], [-11.44, 4.97, 7.02], [-11.82, 5.06, 8.13], [-12.14, 5.14, 9.36], [-0.05, 5.15, 10.46], [-9.59, 0.44, 10.99], [-8.55, 7.36, 10.59], [-8.21, 2.67, 10.35], [-9.4, 8.24, 10.84], [-7.82, 6.46, 10.38], [-8.62, 1.5, 10.24], [-7.73, 3.74, 10.42], [-10.85, 1.0, 11.89], [-12.75, 5.23, 12.05], [-11.58, 0.45, 12.71], [-11.82, 4.98, 12.78], [-12.31, 0.0, 13.52], [-10.92, 4.69, 13.52], [0.0, 0.0, 14.89], [-9.96, 4.69, 14.89], [-8.3, 2.35, 14.89], [-8.3, 7.04, 14.89], [-8.99, 3.33, 14.89], [-7.61, 1.37, 14.89], [-8.99, 6.06, 14.89], [-7.61, 8.02, 14.89], [-10.92, 4.69, 16.25], [-12.31, 0.0, 16.25], [-11.62, 4.69, 17.24], [-11.62, 0.0, 17.24], [-12.31, 4.69, 18.22], [-10.92, 0.0, 18.22], [0.0, 4.69, 19.58], [-9.96, 0.0, 19.58], [-8.3, 7.04, 19.58], [-8.3, 2.35, 19.58], [-8.99, 8.02, 19.58], [-7.61, 6.06, 19.58], [-8.99, 1.37, 19.58], [-7.61, 3.33, 19.58], [-10.95, 0.02, 20.95], [-12.3, 4.66, 20.96], [-11.93, 9.06, 21.55], [-11.37, 5.2, 21.51], [-12.93, 8.71, 22.14], [-10.42, 5.71, 22.05], [-0.45, 8.74, 23.64], [-9.73, 6.19, 23.52], [-8.15, 3.99, 23.64], [-8.47, 8.69, 23.6], [-8.66, 5.01, 24.06], [-7.63, 3.0, 23.21], [-8.92, 7.64, 23.22], [-8.04, 0.36, 23.97], [-12.72, 8.06, 24.83], [-11.83, 7.25, 24.74], [-10.93, 6.43, 24.7], [-5.42, 7.56, 46.74], [-7.46, 6.66, 46.17], [-8.66, 0.72, 44.72], [-6.43, 8.56, 44.72], [-8.77, 7.68, 44.55], [-6.41, 1.58, 44.75], [-3.09, 1.49, 42.61], [-5.42, 0.84, 42.67], [-7.53, 7.03, 42.59], [-5.27, 7.81, 42.7], [-6.43, 3.86, 40.59], [-4.21, 2.29, 40.59], [-6.51, 1.46, 40.59], [-8.62, 7.86, 40.59], [-5.31, 7.75, 38.52], [-7.6, 7.03, 38.54], [-5.38, 0.76, 38.54], [-3.09, 1.49, 38.56], [-8.65, 0.73, 36.5], [-6.43, 8.55, 36.5], [-8.73, 7.72, 36.5], [-6.41, 1.6, 36.5], [-3.1, 1.49, 34.43], [-5.39, 0.77, 34.45], [-7.6, 7.02, 34.45], [-5.31, 7.75, 34.47], [-6.43, 3.86, 32.41], [-4.21, 2.29, 32.41], [-6.51, 1.46, 32.41], [-8.62, 7.86, 32.41], [-5.26, 7.78, 30.31], [-7.52, 7.03, 30.41], [-5.41, 0.8, 30.33], [-3.09, 1.49, 30.39], [-8.66, 0.7, 28.27], [-6.43, 8.55, 28.3], [-8.78, 7.68, 28.46], [-6.41, 1.57, 28.26], [-7.5, 6.74, 26.77], [-5.42, 7.6, 26.26], [-1.0, 4.43, 46.74], [-3.04, 3.53, 46.17], [-4.24, 6.98, 44.72], [-2.01, 5.43, 44.72], [-4.35, 4.56, 44.55], [-1.98, 7.84, 44.75], [-11.94, 7.75, 42.61], [-0.99, 7.1, 42.67], [-3.1, 3.9, 42.59], [-0.85, 4.68, 42.7], [-2.01, 0.73, 40.59], [-13.07, 8.55, 40.59], [-2.09, 7.72, 40.59], [-4.19, 4.73, 40.59], [-0.88, 4.62, 38.52], [-3.17, 3.9, 38.54], [-0.96, 7.02, 38.54], [-11.95, 7.75, 38.56], [-4.22, 6.99, 36.5], [-2.0, 5.42, 36.5], [-4.3, 4.59, 36.5], [-1.98, 7.86, 36.5], [-11.95, 7.75, 34.43], [-0.96, 7.03, 34.45], [-3.17, 3.89, 34.45], [-0.88, 4.62, 34.47], [-2.01, 0.73, 32.41], [-13.07, 8.55, 32.41], [-2.09, 7.72, 32.41], [-4.19, 4.73, 32.41], [-0.83, 4.65, 30.31], [-3.09, 3.9, 30.41], [-0.98, 7.06, 30.33], [-11.94, 7.75, 30.39], [-4.24, 6.97, 28.27], [-2.0, 5.42, 28.3], [-4.35, 4.55, 28.45], [-1.98, 7.83, 28.26], [-3.07, 3.62, 26.76], [-0.99, 4.47, 26.26], [-9.85, 1.3, 46.74], [-11.89, 0.4, 46.17], [-13.09, 3.85, 44.72], [-10.86, 2.3, 44.72], [-13.2, 1.43, 44.55], [-10.84, 4.71, 44.75], [-7.52, 4.62, 42.61], [-9.85, 3.97, 42.67], [-11.96, 0.77, 42.59], [-9.7, 1.55, 42.7], [-10.86, 6.99, 40.59], [-8.64, 5.42, 40.59], [-10.94, 4.59, 40.59], [-13.05, 1.6, 40.59], [-9.73, 1.49, 38.52], [-12.02, 0.77, 38.54], [-9.81, 3.89, 38.54], [-7.52, 4.62, 38.56], [-13.07, 3.86, 36.5], [-10.85, 2.29, 36.5], [-13.15, 1.46, 36.5], [-10.83, 4.73, 36.5], [-7.52, 4.62, 34.43], [-9.81, 3.9, 34.45], [-12.02, 0.76, 34.45], [-9.73, 1.49, 34.47], [-10.86, 6.99, 32.41], [-8.64, 5.42, 32.41], [-10.94, 4.59, 32.41], [-13.05, 1.6, 32.41], [-9.68, 1.52, 30.31], [-11.94, 0.77, 30.41], [-9.83, 3.93, 30.33], [-7.51, 4.62, 30.39], [-13.09, 3.84, 28.27], [-10.86, 2.29, 28.3], [-13.2, 1.42, 28.46], [-10.83, 4.7, 28.26], [-11.93, 0.49, 26.77], [-9.85, 1.34, 26.26]], "relaxed_positions_A": [[-4.81, 4.97, 7.02], [-5.18, 5.06, 8.13], [-5.51, 5.14, 9.36], [-6.69, 5.15, 10.46], [-2.95, 0.44, 10.99], [-1.91, 7.36, 10.59], [-1.57, 2.67, 10.35], [-2.76, 8.24, 10.84], [-1.18, 6.46, 10.38], [-1.98, 1.5, 10.24], [-1.09, 3.74, 10.42], [-4.21, 1.0, 11.89], [-6.12, 5.23, 12.05], [-4.94, 0.45, 12.71], [-5.18, 4.98, 12.78], [-5.67, 0.0, 13.52], [-4.29, 4.69, 13.52], [-6.64, 0.0, 14.89], [-3.32, 4.69, 14.89], [-1.66, 2.35, 14.89], [-1.66, 7.04, 14.89], [-2.35, 3.33, 14.89], [-0.97, 1.37, 14.89], [-2.35, 6.06, 14.89], [-0.97, 8.02, 14.89], [-4.29, 4.69, 16.25], [-5.67, 0.0, 16.25], [-4.98, 4.69, 17.24], [-4.98, 0.0, 17.24], [-5.67, 4.69, 18.22], [-4.29, 0.0, 18.22], [-6.64, 4.69, 19.58], [-3.32, 0.0, 19.58], [-1.66, 7.04, 19.58], [-1.66, 2.35, 19.58], [-2.35, 8.02, 19.58], [-0.97, 6.06, 19.58], [-2.35, 1.37, 19.58], [-0.97, 3.33, 19.58], [-4.36, 9.4, 20.92], [-5.66, 4.68, 20.97], [-5.33, 0.62, 21.32], [-4.7, 4.02, 21.28], [-6.31, 1.22, 21.72], [-3.75, 3.35, 21.61], [-6.88, 1.33, 23.32], [-2.74, 3.55, 22.97], [-1.01, 1.6, 23.35], [-1.99, 6.27, 23.35], [-1.34, 2.63, 22.79], [-0.65, 0.61, 23.93], [-2.46, 5.19, 23.11], [-1.6, 7.4, 23.54], [-5.49, 1.35, 24.32], [-4.58, 2.14, 24.3], [-3.63, 2.92, 24.32], [-11.44, 4.97, 7.02], [-11.82, 5.06, 8.13], [-12.14, 5.14, 9.36], [-0.05, 5.15, 10.46], [-9.59, 0.44, 10.99], [-8.55, 7.36, 10.59], [-8.21, 2.67, 10.35], [-9.4, 8.24, 10.84], [-7.82, 6.46, 10.38], [-8.62, 1.5, 10.24], [-7.73, 3.74, 10.42], [-10.85, 1.0, 11.89], [-12.75, 5.23, 12.05], [-11.58, 0.45, 12.71], [-11.82, 4.98, 12.78], [-12.31, 0.0, 13.52], [-10.92, 4.69, 13.52], [0.0, 0.0, 14.89], [-9.96, 4.69, 14.89], [-8.3, 2.35, 14.89], [-8.3, 7.04, 14.89], [-8.99, 3.33, 14.89], [-7.61, 1.37, 14.89], [-8.99, 6.06, 14.89], [-7.61, 8.02, 14.89], [-10.92, 4.69, 16.25], [-12.31, 0.0, 16.25], [-11.62, 4.69, 17.24], [-11.62, 0.0, 17.24], [-12.31, 4.69, 18.22], [-10.92, 0.0, 18.22], [0.0, 4.69, 19.58], [-9.96, 0.0, 19.58], [-8.3, 7.04, 19.58], [-8.3, 2.35, 19.58], [-8.99, 8.02, 19.58], [-7.61, 6.06, 19.58], [-8.99, 1.37, 19.58], [-7.61, 3.33, 19.58], [-10.94, -0.01, 20.96], [-12.28, 4.7, 20.96], [-11.74, 8.8, 21.64], [-11.34, 4.92, 21.67], [-12.55, 8.2, 22.32], [-10.36, 5.07, 22.38], [-0.25, 8.37, 23.7], [-9.71, 5.88, 23.72], [-8.05, 3.85, 24.02], [-8.43, 8.37, 23.43], [-8.45, 4.94, 24.45], [-7.66, 2.82, 23.57], [-9.05, 7.35, 23.23], [-7.84, 0.01, 23.61], [-12.57, 7.93, 25.09], [-11.75, 7.02, 24.98], [-10.94, 6.14, 24.87], [-5.45, 7.19, 46.19], [-7.49, 6.29, 45.61], [-8.69, 0.35, 44.17], [-6.46, 8.19, 44.17], [-8.8, 7.31, 43.99], [-6.44, 1.21, 44.19], [-3.12, 1.12, 42.05], [-5.45, 0.47, 42.11], [-7.56, 6.66, 42.03], [-5.3, 7.44, 42.15], [-6.46, 3.49, 40.03], [-4.24, 1.92, 40.03], [-6.54, 1.09, 40.03], [-8.65, 7.49, 40.03], [-5.34, 7.38, 37.97], [-7.63, 6.66, 37.99], [-5.41, 0.39, 37.99], [-3.12, 1.12, 38.01], [-8.67, 0.36, 35.94], [-6.45, 8.18, 35.94], [-8.75, 7.35, 35.94], [-6.43, 1.23, 35.94], [-3.12, 1.12, 33.88], [-5.41, 0.4, 33.9], [-7.62, 6.65, 33.9], [-5.33, 7.38, 33.92], [-6.46, 3.49, 31.85], [-4.24, 1.92, 31.85], [-6.54, 1.09, 31.85], [-8.65, 7.49, 31.85], [-5.37, 7.39, 29.67], [-7.64, 6.65, 29.77], [-5.47, 0.4, 29.73], [-3.14, 1.11, 29.83], [-8.73, 0.28, 27.65], [-6.49, 8.1, 27.61], [-8.8, 7.23, 27.68], [-6.47, 1.12, 27.63], [-7.58, 6.19, 25.91], [-5.44, 7.13, 25.62], [-1.02, 4.06, 46.19], [-3.06, 3.16, 45.61], [-4.27, 6.61, 44.17], [-2.03, 5.06, 44.17], [-4.37, 4.18, 43.99], [-2.01, 7.47, 44.19], [-11.97, 7.38, 42.05], [-1.02, 6.73, 42.11], [-3.13, 3.53, 42.03], [-0.87, 4.31, 42.15], [-2.03, 0.36, 40.03], [-13.09, 8.18, 40.03], [-2.11, 7.35, 40.03], [-4.22, 4.36, 40.03], [-0.91, 4.25, 37.97], [-3.2, 3.53, 37.99], [-0.98, 6.65, 37.99], [-11.97, 7.38, 38.01], [-4.25, 6.62, 35.94], [-2.03, 5.05, 35.94], [-4.33, 4.22, 35.94], [-2.01, 7.49, 35.94], [-11.97, 7.38, 33.88], [-0.99, 6.66, 33.9], [-3.2, 3.52, 33.9], [-0.91, 4.25, 33.92], [-2.03, 0.36, 31.85], [-13.09, 8.18, 31.85], [-2.11, 7.35, 31.85], [-4.22, 4.36, 31.85], [-0.87, 4.33, 29.88], [-3.11, 3.51, 29.86], [-1.0, 6.74, 29.81], [-11.95, 7.39, 29.83], [-4.26, 6.58, 27.68], [-1.97, 5.13, 27.84], [-4.27, 4.17, 27.84], [-2.04, 7.53, 27.77], [-2.97, 3.57, 26.02], [-0.77, 4.34, 25.86], [-9.88, 0.93, 46.19], [-11.92, 0.03, 45.61], [-13.12, 3.48, 44.17], [-10.89, 1.93, 44.17], [-13.23, 1.06, 43.99], [-10.86, 4.34, 44.19], [-7.54, 4.25, 42.05], [-9.87, 3.6, 42.11], [-11.98, 0.4, 42.03], [-9.73, 1.18, 42.15], [-10.89, 6.62, 40.03], [-8.67, 5.05, 40.03], [-10.97, 4.22, 40.03], [-13.07, 1.23, 40.03], [-9.76, 1.12, 37.97], [-12.05, 0.4, 37.99], [-9.84, 3.52, 37.99], [-7.55, 4.25, 38.01], [-13.1, 3.49, 35.94], [-10.88, 1.92, 35.94], [-13.18, 1.09, 35.94], [-10.86, 4.36, 35.94], [-7.55, 4.25, 33.88], [-9.84, 3.53, 33.9], [-12.05, 0.39, 33.9], [-9.76, 1.12, 33.92], [-10.89, 6.62, 31.85], [-8.67, 5.05, 31.85], [-10.97, 4.22, 31.85], [-13.07, 1.23, 31.85], [-9.69, 1.08, 29.74], [-11.97, 0.4, 29.86], [-9.81, 3.49, 29.84], [-7.53, 4.25, 29.84], [-13.06, 3.55, 27.91], [-10.9, 1.94, 27.79], [-13.24, 1.12, 27.94], [-10.8, 4.34, 27.82], [-12.05, 0.11, 26.21], [-9.97, 1.08, 25.71]], "largest_force_eV_per_A": 0.074}, "notes_on_the_results": {"warnings": ["Alone, the slab of SiC₂N₄ has states deep in its gap, as a face that isn't fully reconstructed does. Its bare levels, the dipole and the work may therefore be far from a real surface's, and so may the line-up where the crystals hardly bond.", "Cu₃TaSe₄'s bare levels, and so the dipole, are those of its partly filled plane, and may be far from a real surface's. So may the line-up, where the crystals hardly bond.", "The joined cell has rearranged, moving an atom of N in SiC₂N₄ by 3.8 Å, and another search could end elsewhere.", "Alone, the slab of SiC₂N₄ has rearranged, moving an atom of N by 3.6 Å. Its bare levels are that slab's, and the work is measured against it.", "In the joined cell, through much of the slab of SiC₂N₄, some distances between neighbours have changed by about 0.5 Å beyond any strain, so it may no longer have the structure that is named.", "The comparison with measurements had each search's own bare slabs and joined cell, so it doesn't test a work that is found this way."], "why_null": "Values of bare_ionisation_energy_eV, bare_electron_affinity_eV, work_of_separation_J_per_m2, interface_dipole_eV, valence_offset_eV, conduction_offset_eV and alignment that aren't known to be sound are left out."}, "run_times": ["structure search with the learned potential PET-MAD and D3 (232 atoms): 812 s on 16 vCPUs (AMD EPYC).", "r²SCAN+rVV10 potentials and edges of a bulk crystal in our DFT code, 2 runs (8 to 14 atoms): 5 s each on 16 vCPUs (AMD EPYC).", "HSE06 band edges of a bulk crystal in our DFT code, 2 runs (8 to 14 atoms): 7 to 12 s each on 16 vCPUs (AMD EPYC).", "r²SCAN+rVV10 relaxation of a slab in our DFT code, 4 runs (112 to 232 atoms): 86 to 1,294 s each on 16 vCPUs (Intel Xeon).", "r²SCAN+rVV10 single point of a slab in our DFT code, 3 runs (112 to 232 atoms): 63 to 642 s each on 16 vCPUs (Intel Xeon).", "r²SCAN+rVV10 single point of a slab in our DFT code, 2 runs (232 atoms): 663 to 1,036 s each on 16 vCPUs (Intel Xeon).", "r²SCAN+rVV10 single point of a slab in our DFT code, 2 runs (112 to 120 atoms): 178 to 344 s each on 8 vCPUs (Intel Xeon).", "potentials and band edges of a bulk crystal in our DFT code, in r²SCAN+rVV10, 2 runs (8 to 14 atoms): 5 to 14 s each on 16 vCPUs (AMD EPYC, Intel Xeon).", "search of a film's placings with the learned potential PET-MAD and D3 (232 atoms): 205 s on 16 vCPUs (AMD EPYC).", "r²SCAN+rVV10 relaxation of a slab in our DFT code, 2 runs (232 atoms): 583 to 4,412 s each on 32 vCPUs (Intel Xeon).", "HSE06 band edges of SiC₂N₄, at listed points and over the zone, in our DFT code (14 atoms): 13 s on 16 vCPUs (AMD EPYC).", "HSE06 band edges of Cu₃TaSe₄, at listed points and over the zone, in our DFT code (8 atoms): 18 s on 16 vCPUs (AMD EPYC)."]}